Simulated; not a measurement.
{"formula": "FrHPO3F", "space_group": "P-1", "property": "relaxed structure and formation energy", "method": {"name": "r²SCAN", "program": "dft", "known_error": "On oxides and halides in our tests, it missed measured formation enthalpies by 0.07 eV per atom and volumes by 1% on average."}, "notes": ["The values with spin–orbit coupling rest on a further run, with no atom moved. All the others leave it out.", "The hull is built from a list of measured and predicted phases of these elements, in the same method. Most of those were relaxed by a learned potential and then loosely by DFT, which in a few left the potential's cell as it was.", "A label such as O1 counts that element's sites, in the structure's order.", "Our list of phases has no other structure of this formula, so none was compared.", "Nearly all the compounds of Fr from which the hull is built are copies of like elements' compounds, so a missing competing phase is likelier than usual.", "Francium has no stable isotope, so this crystal is radioactive.", "The gap in r²SCAN is typically 20 to 30% too narrow, by our tests."], "values": {"formation_energy_eV_per_atom": -2.266, "energy_above_hull_meV_per_atom": 0, "band_gap_eV": 5.7, "gap_is_direct": true, "least_direct_gap_eV": 5.7, "density_g_per_cm3": 4.43, "volume_Å3_per_atom": 17.23, "magnetic_order": "none", "formation_energy_with_spin_orbit_eV_per_atom": -2.266, "band_gap_with_spin_orbit_eV": 5.69, "least_direct_gap_with_spin_orbit_eV": 5.69, "dimensions_of_bonding": 3, "is_polar": false, "nearest_neighbours_Å": {"H–O": 1.02, "P–O": 1.48, "P–F": 1.59, "Fr–O": 3.11}, "neighbours": {"Fr": "9 O at 3.11 to 3.63 Å and 3 F (1 at 3.34, 1 at 3.65 and 1 at 3.77 Å) [1 more F at 4.07 Å]", "H": "1 O at 1.02 Å, facing 1 O at 1.51 Å (O–H···O 174°)", "P": "3 O (1 at 1.48, 1 at 1.50 and 1 at 1.57 Å) and 1 F at 1.59 Å", "O1 and O3": "1 P at 1.48 to 1.50 Å and 3 Fr at 3.11 to 3.63 Å", "O2": "1 H at 1.02 Å, 1 P at 1.57 Å and 3 Fr (1 at 3.36, 1 at 3.44 and 1 at 3.53 Å)", "F": "1 P at 1.59 Å and 3 Fr (1 at 3.34, 1 at 3.65 and 1 at 3.77 Å)"}, "shortest_distances_of_other_pairs_Å": {"Fr–P": 3.9}, "lowest_mixture_of_other_formulas": [{"formula": "FrH2PO4", "space_group": "P2_1/c", "share_of_atoms": 0.571, "formation_energy_eV_per_atom": -1.941, "structure_is_by_analogy": true}, {"formula": "FrPO2F2", "space_group": "Pnma", "share_of_atoms": 0.429, "formation_energy_eV_per_atom": -2.686, "structure_is_by_analogy": true}], "energy_above_that_mixture_meV_per_atom": -5}, "structure": {"cell": {"a": 5.556, "b": 6.003, "c": 7.914, "alpha": 110.44, "beta": 101.52, "gamma": 91.11}, "sites": [["Fr", "2i", 0.0956, 0.3619, 0.2309], ["H", "2i", 0.4634, 0.8152, 0.5334], ["P", "2i", 0.3435, 0.1312, 0.7307], ["O", "2i", 0.1278, 0.1696, 0.8177], ["O", "2i", 0.3608, 0.8565, 0.6322], ["O", "2i", 0.3842, 0.2698, 0.6114], ["F", "2i", 0.4164, 0.7973, 0.1055]], "relaxed_in": "r²SCAN", "before_relaxation": {"source": "a guess, made by putting other elements into another crystal's structure, with its cell estimated from like compounds, by learned potentials and a fit to DFT's volumes", "space_group": "P-1", "cell": {"a": 5.505, "b": 5.981, "c": 7.958, "alpha": 110.1, "beta": 98.79, "gamma": 91.29}, "sites": [["Fr", "2i", 0.103, 0.3577, 0.2312], ["H", "2i", 0.4628, 0.8118, 0.5363], ["P", "2i", 0.3398, 0.1398, 0.7329], ["O", "2i", 0.1205, 0.1846, 0.8267], ["O", "2i", 0.3556, 0.8611, 0.6378], ["O", "2i", 0.3807, 0.2767, 0.6087], ["F", "2i", 0.4191, 0.7887, 0.1113]]}}, "notes_on_the_results": {"notes": ["DFT reaches this structure both by itself and after a learned potential has taken the relaxation's first steps. No distortion of lower symmetry was looked for, except any that an order of spins or orbitals brings, so the crystal may be unstable against one.", "The formation energy is relative to bcc Fr (a calculated form, as the solid has never been made), H₂ molecules, black P (measured enthalpies usually start from red P or else from white P, which lies higher), O₂ molecules and F₂ molecules.", "The relaxed crystal is itself among the listed phases, one built by analogy with a form of CsHPO₃F.", "No moments survive from a start with parallel spins.", "The band gap is direct, at Γ."]}, "run_times": {"relaxation_and_ground_state": ["The learned potential PET-MAD, first guess at the structure, which DFT may not use (14 atoms): 21 s on 4 vCPUs (AMD EPYC).", "r²SCAN single point, 3 runs (14 atoms): from 8 s (180 k-points) to 22 s (48 k-points, spin-polarised) on 16 vCPUs, summing to 40 s.", "r²SCAN single point (14 atoms, 36 k-points): 15 s on 4 vCPUs (Intel Xeon).", "r²SCAN relaxation, 2 runs (14 atoms): 30 s (32 k-points, 8 steps) and 93 s (48 k-points, 13 steps) on 16 vCPUs (Intel Xeon).", "r²SCAN single point with band energies (14 atoms, 48 k-points, bands at 154 k-points): 16 s on 16 vCPUs (Intel Xeon).", "r²SCAN single point with band energies (14 atoms, 48 k-points, bands at 7 k-points): 22 s on 4 vCPUs (Intel Xeon).", "r²SCAN+SOC single point with band energies (14 atoms, 36 k-points, bands at 13 k-points): 39 s on 16 vCPUs (Intel Xeon).", "Together these used 62 vCPU-minutes."]}}